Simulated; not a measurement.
{"formula": "YMg4In2", "space_group": "P4_2/mnm", "property": "Bader charges", "method": {"name": "r²SCAN, with Bader's analysis of the density", "program": "our DFT code", "known_error": "In our tests on over 100 crystals, our DFT code's and VASP's mean charges of an element differed by 0.01 e in the median, and by about 0.3 e at most, in perchlorates, where our DFT code's match a calculation with all the electrons."}, "notes": ["A Bader charge is not an oxidation state: in a salt it's usually smaller, and in an alloy it also counts how the atoms share the space.", "Our own script averages the atoms' charges, and gives any maximum of the density on a bond between two like atoms of a non-metal or metalloid to those atoms.", "Electrons between the atoms, as in an electride, count as an atom's unless the density has a maximum there."], "structure": {"cell": {"a": 8.52, "c": 4.639}, "sites": [["Y", "2a", 0, 0, 0], ["Mg", "8i", 0.1514, 0.602, 0], ["In", "4f", 0.2987, 0.2987, 0]], "relaxed_in": "r²SCAN", "starting_structure": "a guess, made by putting other elements into a known structure and scaling its cell"}, "values": {"mean_charges_e": {"Y": 1.56, "Mg": 1.15, "In": -3.08}, "mean_basin_volumes_Å3": {"Y": 20.5, "Mg": 10.7, "In": 52.5}}, "ground_state": {"method": "r²SCAN", "program": "our DFT code", "energy_above_hull_meV_per_atom": 59, "magnetic_order": "none"}, "run_times": {"this_property": ["Our DFT code, r²SCAN single point with Bader charges (14 atoms, 252 k-points): 40 s on 4 vCPUs (AMD EPYC)."]}}